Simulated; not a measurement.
{"formula": "In2SnO5", "space_group": "Cmcm", "property": "Raman spectrum", "method": {"name": "harmonic modes at Γ, from force constants, Born charges and Raman tensors by perturbation theory in r²SCAN, with Placzek's formula for a powder's areas at 532 nm and 300 K, off resonance", "program": "The DFT code, with our own scripts for the modes, their symmetries and their areas", "known_error": "In our tests on 40 insulators, half of 110 measured Raman lines were met within 1.4%, and nine in ten within 7%; the line of largest area was the one that is measured strongest in 8 of 10 crystals (whose spectra we took from memory), and no efficiency was set against a measured one."}, "notes": ["Strongest means of largest area. Widths aren't calculated, and a narrow line may stand taller.", "Only a few kinds of bond are examined in naming a mode's motion, so it may also stretch others.", "The values leave out spin–orbit coupling.", "The remaining notes are on the crystal's structure and ground state.", "The gap of an oxide of Zn, Cd, In or tetravalent Sn in r²SCAN is often half the real one."], "caution": "Some of these results are doubtful; see the notes after them.", "structure": {"cell": {"a": 4.019, "b": 10.726, "c": 10.5}, "sites": [["Sn", "4c", 0, 0.182, 0.25], ["In", "8f", 0, 0.1379, 0.5668], ["O", "4c", 0, 0.7451, 0.25], ["O", "8f", 0, 0.0503, 0.1158], ["O", "8f", 0, 0.2995, 0.0866]], "relaxed_in": "r²SCAN", "starting_structure": "a guess, made by putting other elements into a known structure and scaling its cell"}, "values": {"lines_allowed_by_symmetry": 24, "strongest_line_cm-1": 464, "strongest_line_percent_of_area": 16, "strongest_line_efficiency_1e-9_per_cm_per_sr": 29, "total_efficiency_1e-9_per_cm_per_sr": 180, "lines": [{"frequency_cm-1": 88, "symmetry": "B1g", "area_percent_of_strongest": "<1", "kinetic_energy_and_motion": "Sn 54%, In 34%"}, {"frequency_cm-1": 98, "symmetry": "B2g", "area_percent_of_strongest": "<1", "kinetic_energy_and_motion": "O 85%"}, {"frequency_cm-1": 111, "symmetry": "Ag", "area_percent_of_strongest": "<1", "kinetic_energy_and_motion": "Sn 56%, In 29%"}, {"frequency_cm-1": 116, "symmetry": "B3g", "area_percent_of_strongest": 20, "kinetic_energy_and_motion": "In 90%"}, {"frequency_cm-1": 136, "symmetry": "B1g", "area_percent_of_strongest": "<1", "kinetic_energy_and_motion": "O 57%, In 36%"}, {"frequency_cm-1": 144, "symmetry": "B2g", "area_percent_of_strongest": 1, "kinetic_energy_and_motion": "In 81%, O 19%"}, {"frequency_cm-1": 151, "symmetry": "Ag", "area_percent_of_strongest": 30, "kinetic_energy_and_motion": "In 93%"}, {"frequency_cm-1": 173, "symmetry": "B1g", "area_percent_of_strongest": 25, "kinetic_energy_and_motion": "O 40%, Sn 35%, In 24%"}, {"frequency_cm-1": 188, "symmetry": "B3g", "area_percent_of_strongest": 5, "kinetic_energy_and_motion": "Sn 70%, O 19%"}, {"frequency_cm-1": 226, "symmetry": "B3g", "area_percent_of_strongest": 12, "kinetic_energy_and_motion": "In 84%"}, {"frequency_cm-1": 266, "symmetry": "Ag", "area_percent_of_strongest": 93, "kinetic_energy_and_motion": "In 68%, Sn 19%"}, {"frequency_cm-1": 306, "symmetry": "B3g", "area_percent_of_strongest": 15, "kinetic_energy_and_motion": "O 91%; stretches In–O"}, {"frequency_cm-1": 307, "symmetry": "Ag", "area_percent_of_strongest": 44, "kinetic_energy_and_motion": "O 92%; stretches In–O"}, {"frequency_cm-1": 368, "symmetry": "Ag", "area_percent_of_strongest": 56, "kinetic_energy_and_motion": "O 83%, Sn 16%"}, {"frequency_cm-1": 430, "symmetry": "B3g", "area_percent_of_strongest": "<1", "kinetic_energy_and_motion": "O 91%; stretches In–O"}, {"frequency_cm-1": 451, "symmetry": "B3g", "area_percent_of_strongest": 14, "kinetic_energy_and_motion": "O 96%; stretches Sn–O"}, {"frequency_cm-1": 464, "symmetry": "Ag", "area_percent_of_strongest": 100, "kinetic_energy_and_motion": "O 98%; stretches Sn–O"}, {"frequency_cm-1": 498, "symmetry": "B1g", "area_percent_of_strongest": "<1", "kinetic_energy_and_motion": "O 93%; stretches Sn–O and In–O"}, {"frequency_cm-1": 503, "symmetry": "B3g", "area_percent_of_strongest": "<1", "kinetic_energy_and_motion": "O 95%; stretches In–O"}, {"frequency_cm-1": 527, "symmetry": "Ag", "area_percent_of_strongest": 74, "kinetic_energy_and_motion": "O 98%; stretches In–O"}, {"frequency_cm-1": 601, "symmetry": "B2g", "area_percent_of_strongest": 2, "kinetic_energy_and_motion": "O 96%; stretches In–O"}, {"frequency_cm-1": 649, "symmetry": "B1g", "area_percent_of_strongest": 10, "kinetic_energy_and_motion": "O 98%; stretches In–O"}, {"frequency_cm-1": 750, "symmetry": "B3g", "area_percent_of_strongest": 29, "kinetic_energy_and_motion": "O 94%; stretches Sn–O and In–O"}, {"frequency_cm-1": 759, "symmetry": "Ag", "area_percent_of_strongest": 90, "kinetic_energy_and_motion": "O 97%; stretches Sn–O and In–O"}], "optical_modes_by_where_symmetry_allows_them": {"Raman": "8Ag + 5B1g + 3B2g + 8B3g", "infrared": "7B1u + 7B2u + 4B3u", "neither Raman nor infrared": "3Au"}, "mean_electronic_permittivity": 3.89}, "ground_state": {"method": "r²SCAN", "program": "dft", "energy_above_hull_meV_per_atom": 58, "magnetic_order": "none"}, "notes_on_the_results": {"notes": ["The line at 266 cm⁻¹ is 93% as strong as the strongest, so a small error could make them change places.", "In the vibration at 464 cm⁻¹, with the largest move of an atom taken as 0.1 Å, the first-order changes of length include −0.02 to +0.10 Å for Sn–O (1.99 to 2.13 Å long, and changing most at 2.13) and −0.03 to +0.02 Å for In–O (2.08 to 2.37 Å long, and changing most at 2.37).", "For the three strongest lines, the sites with at least 15% of the kinetic energy are: O3 (92%) in the Ag line at 464 cm⁻¹; In (68%) and Sn (19%) in the Ag line at 266 cm⁻¹; O2 (94%) in the Ag line at 759 cm⁻¹. An element's sites are numbered in the structure's order.", "With a least direct gap of only 2.07 eV in r²SCAN, the Raman strengths are rough, and in our test a gap of 1.2 eV gave ZnO the wrong strongest line. They grow fast as a gap narrows, so any error in the gap shows in them, and a laser of 2.33 eV that is near the real gap, or above it, gives other strengths, by resonance.", "A separate calculation of its harmonic spectrum, by frozen waves, found no imaginary mode at its own wavevectors."]}, "run_times": {"this_property": ["r²SCAN DFPT Γ-point phonons, permittivity and Born charges with their ground state (16 atoms, 80 k-points, further k-points of its own for the field's response): 72 s on 16 vCPUs (AMD EPYC).", "r²SCAN DFPT Raman tensors and χ⁽²⁾ with their ground state (16 atoms, 108 k-points, 400-point k-mesh for the density and further k-points of its own for the field's response): 9.2 min on 16 vCPUs (Intel Xeon).", "Together these used 2.8 vCPU-hours."]}}